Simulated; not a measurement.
{"formula": "Y3AgSiSe7", "space_group": "P6_3", "property": "effective masses", "method": {"name": "r²SCAN without spin–orbit coupling or phonons, as the bare bands' conductivity masses, averaged over each edge's carriers at 300 K", "program": "The DFT code and BoltzTraP2 26.3.1", "known_error": "In our tests against HSE06 with spin–orbit coupling, r²SCAN's mean masses were 8% off for the electrons of 12 semiconductors and 13% off for the holes of nine, which were mostly too light."}, "notes": ["A carrier's mass is the harmonic mean over directions.", "The distance to the next band is the least at one k-point, among the states within 0.1 eV of the edge.", "Coordinates of k are in the reciprocal axes of the conventional cell.", "The remaining notes are on the crystal's structure and ground state.", "r²SCAN puts Cu's and Ag's filled d levels too high, so such a compound's gap is typically 0.6 to 1.1 eV too narrow, and can close."], "structure": {"cell": {"a": 10.473, "c": 5.973}, "sites": [["Ag", "2a", 0, 0, 0], ["Y", "6c", 0.1333, 0.359, 0.0729], ["Si", "2b", "1/3", "2/3", 0.6674], ["Se", "2b", "1/3", "2/3", 0.2905], ["Se", "6c", 0.1049, 0.2746, 0.543], ["Se", "6c", 0.1044, 0.5813, 0.8213]], "relaxed_in": "r²SCAN", "starting_structure": "a guess, made by putting other elements into another crystal's structure, and relaxing or resizing it with learned potentials"}, "values": {"electron_mass_mₑ": 0.95, "electron_masses_by_direction_mₑ": {"in the ab plane": 1.1, "along c": 0.74}, "electron_density_of_states_mass_mₑ": 1.4, "effective_density_of_conduction_states_at_300_K_per_cm3": 4.2e+19, "conduction_bottom_at": "K", "distance_to_the_next_conduction_band_eV": 0.39, "hole_mass_mₑ": 0.98, "hole_masses_by_direction_mₑ": {"in the ab plane": 0.72, "along c": 3.3}, "hole_density_of_states_mass_mₑ": 1.7, "effective_density_of_valence_states_at_300_K_per_cm3": 5.5e+19, "valence_top_at": "near k = (0, 0, 0.29)", "distance_to_the_next_valence_band_eV": 0.0}, "ground_state": {"method": "r²SCAN", "program": "dft", "energy_above_hull_meV_per_atom": 27, "magnetic_order": "none"}, "run_times": {"this_property": ["r²SCAN single point with band energies, 6 runs (24 atoms, 36 k-points): from 13 s (bands at 16 k-points) to 3.5 min (bands at 320 k-points) on 16 vCPUs (AMD EPYC), summing to 9.2 min.", "r²SCAN single point with band energies (24 atoms, 36 k-points, bands at 1 k-point): 25 s on 4 vCPUs (AMD EPYC).", "BoltzTraP2, band interpolation and Boltzmann transport (24 atoms, 6 bands, 320 irreducible k-points): 9 s on 4 vCPUs (AMD EPYC).", "Together these used 2.5 vCPU-hours."]}}